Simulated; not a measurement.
{"formula": "La3Ir2In4", "space_group": "P-6", "property": "orbital make-up of the electronic states", "method": {"name": "r²SCAN, with Löwdin's projections of the states", "program": "our DFT code", "known_error": "In our tests on 61 crystals, our DFT code and VASP agreed within 0.05 eV on a centre and 1 point on a share nine times in ten, but another choice of orbitals often changes a share by 10 to 60% of itself, and typically moves a centre by 0.1 eV, or by 0.3 for an early metal's d and 0.7 for a metal's p."}, "notes": ["Our DFT code projects the states on free atoms' orbitals, made orthogonal by Löwdin's method, and our own script averages over energy, so counts and shares are approximate.", "A shell's centre is the mean energy of the middle 80% of its filled states, over all its element's atoms, and its marks are the means around their 10% and 90% points. Its count includes its share of the bonds, so a formally empty shell has one too.", "Energies are from the Fermi level, and states are counted down to −12 eV, or −17 for La 5d, In 5s and In 5p. A shell may have gaps between its marks, so its centre is a mean and needn't be a level. Weight in a distant band can pull a mark far out, and the centre too.", "Densities of states are of both spins, and are converged to about 5%, except beside narrow peaks and in dips. Those at the Fermi level are averaged over about 0.1 eV, so beside a steep edge they take in its tail.", "The rest of the states lies in shells that aren't named, such as most elements' outer s, or in no orbital, as between the atoms. Most metals' empty p shells aren't projected on, so their neighbours' counts and shares take in part of that weight.", "The d shell of La is wide enough to take in part of the neighbours' states, so its weight in the filled states and at the Fermi level can be too high.", "The f shell of La is empty in the free atom, so its count is mixed in from other states, and its weight in the filled states and at the Fermi level depends much on the projection.", "These states are calculated without spin–orbit coupling, which would split In 5p and Ir 5d."], "structure": {"cell": {"a": 7.912, "c": 4.144}, "sites": [["La", "3j", 0.0323, 0.4195, 0], ["Ir", "1a", 0, 0, 0], ["Ir", "1d", "1/3", "2/3", 0.5], ["In", "1f", "2/3", "1/3", 0.5], ["In", "3k", -0.0008, 0.7587, 0.5]], "relaxed_in": "r²SCAN", "starting_structure": "a guess, made by putting other elements into another crystal's structure, and relaxing or resizing it with learned potentials"}, "values": {"filled_shells": {"La 5d": {"electrons_per_atom": 2.2, "centre_eV": -2.29, "lower_mark_eV": -5.6, "upper_mark_eV": -0.3}, "La 4f": {"electrons_per_atom": 0.2, "centre_eV": -1.63, "lower_mark_eV": -3.4, "upper_mark_eV": -0.2}, "Ir 5d": {"electrons_per_atom": 8.1, "centre_eV": -2.25, "lower_mark_eV": -3.3, "upper_mark_eV": -1.1}, "In 5s": {"electrons_per_atom": 1.1, "centre_eV": -5.61, "lower_mark_eV": -7.5, "upper_mark_eV": -2.3}, "In 5p": {"electrons_per_atom": 2.0, "centre_eV": -2.34, "lower_mark_eV": -6.0, "upper_mark_eV": -0.3}}, "states_at_the_fermi_level_per_eV_per_atom": 0.54, "mean_states_per_eV_per_atom_in_ranges_from_the_fermi_level": {"−1.5 to 0 eV": 0.65, "−0.3 to 0 eV": 0.65, "0 to 0.3 eV": 0.6, "0 to 1.5 eV": 0.48}, "shares_at_the_fermi_level_percent": {"In 5p": 38, "La 5d": 35, "Ir 5d": 14, "La 4f": 5, "In 5s": 2, "the rest": 6}, "states_at_the_fermi_level_per_eV_per_atom_of_its_element": {"La 5d": 0.57, "La 4f": 0.073, "Ir 5d": 0.34, "In 5s": 0.026, "In 5p": 0.46}}, "ground_state": {"method": "r²SCAN", "program": "our DFT code", "energy_above_hull_meV_per_atom": 1, "magnetic_order": "none"}, "notes_on_the_results": {"notes": ["Within 1.5 eV of the Fermi level the density of states, per eV and atom and averaged over about 0.1 eV, is highest (1.37) at the upper end of that range. Within 1.5 eV of the Fermi level it is lowest (0.25) at +1.25 eV."]}, "run_times": {"this_property": ["Our DFT code, r²SCAN single point with density of states (9 atoms, 225 k-points, 1,600-point k-mesh for the density of states): 31 s on 16 vCPUs (AMD EPYC)."]}}